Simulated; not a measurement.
{"material": "Fm-3m MgO(100) on R-3m RbLuSe₂(0001)", "family": "junctions of semiconductors and insulators", "design": {"substrate": "RbLuSe2", "film": "MgO", "fit": 1}, "method": "One abrupt interface between two stoichiometric slabs in vacuum, at 0 K, with the film strained to the substrate. Indices are on the axes of each space group's standard setting. Each crystal was relaxed beforehand in r²SCAN+rVV10 in VASP. The learned potential PET-MAD ranked its faces and endings, and with D3 chose the arrangement, and but for magnetic metals and some other magnets set the film's thinning and inner displacements and each slab's far face, which DFT holds as they are. r²SCAN+rVV10 in our DFT code (PAW, 480 eV, dipole correction) relaxed up to 6 Å on each side of the interface, and the same atoms of each slab alone, for up to three pairs of endings. The values are those of the pair with the highest work of separation less the cost of its two cuts, which is the potential's less what the bare slabs gain in DFT. Band edges are those of the unstrained bulk crystals in HSE06, plus any spin–orbit shift from r²SCAN in VASP, lined up by the atoms' potentials in each slab's middle, and followed to the interface along any field there.", "check_against_measurements": {"summary": "The valence offsets were compared with published measurements on 103 pairs, whatever face was measured, and the conduction offsets on 40, many of them derived from measured gaps. They were 0.91 and 0.93 eV off (root mean square). Half of the valence offsets were within 0.38 eV, but 19 missed by over 1 eV, and the worst by 3.9 eV. Sorted afterwards, those with a face that is said to be made neutral by a partly filled plane, or with a warning of a field, did no better than predicting no change, and those with a gap of over 6 eV were about 1.2 eV off. The work and the dipole are unchecked. About a fifth of the library was added after this comparison: most of its magnets, ordered alloys and semimetals, every crystal of over 24 atoms, and those with Pr, Nd or a noble gas.", "properties": {"valence offset": {"bar": "missed, with a mean error in a change of 0.92 eV, against a bar of 0.35 and 1.76 for predicting no change", "least_change_taken_as_resolved": "0.95 eV"}, "conduction offset": {"bar": "missed, with a mean error in a change of 0.70 eV, against a bar of 0.35 and 1.42 for predicting no change", "least_change_taken_as_resolved": "0.95 eV"}}}, "known_limit": "Where our DFT code holds a lanthanide's 4f shell in the core, it uses pslibrary's PAW files with an added f projector. That projector was set by agreement with VASP, so a repeat in VASP isn't wholly independent. Our DFT code often warns that a k-mesh, which is shifted off Γ, lacks the crystal's symmetry. For 107 bulk crystals with that warning, the HSE06 gaps were within 0.1 eV of VASP's. Its effect on the slabs is untested.", "warnings": ["The 4f electrons of Lu are held in the core, as for a trivalent atom, by pslibrary's PAW files with an added f projector that was set by agreement with VASP.", "Nothing tests how far the two crystals would react in time, or whether this interface could be grown. Other faces, endings or oxygen contents can give very different values."], "caution": "Some of these results are doubtful; see the notes after them.", "substrate": {"formula": "RbLuSe2", "space_group": "R-3m", "lattice_lengths_A": [4.111, 4.111, 23.668], "face": "(0001)", "cells_in_the_ending": 2, "outer_planes_before_relaxing": "Rb, Se₂ at 2.4 Å", "on_the_relaxed_bare_face": "each element's outermost atom lies at a depth of 0.0 Å for Rb, 2.1 Å for Se and 3.6 Å for Lu", "hse06_gap_eV": 2.65, "r2scan_rvv10_gap_without_spin_orbit_coupling_eV": 2.34, "spin_orbit_coupling_included": true, "bare_ionisation_energy_eV": 1.69, "bare_electron_affinity_eV": -0.97}, "film": {"formula": "MgO", "space_group": "Fm-3m", "lattice_lengths_A": [4.185, 4.185, 4.185], "face": "(100)", "cells_in_the_ending": 1, "outer_planes_before_relaxing": "MgO, MgO at 2.1 Å", "on_the_relaxed_bare_face": "each element's outermost atom lies at a depth of 0.0 Å for O and 0.0 Å for Mg", "note": "The lattice lengths are the unstrained crystal's, and the bare levels the strained film's.", "hse06_gap_eV": 6.69, "r2scan_rvv10_gap_without_spin_orbit_coupling_eV": 5.78, "spin_orbit_coupling_included": false, "bare_ionisation_energy_eV": 6.3, "bare_electron_affinity_eV": -0.39}, "fit": "10 cells of MgO(100) on 6 of RbLuSe₂(0001), with [001] along [1-210], in 87.8 Å² and 252 atoms; the film is strained by +2.1% and −1.8% in the plane and +0.2% along its normal", "values": {"valence_offset_eV": -4.4, "conduction_offset_eV": -0.37, "work_of_separation_J_per_m2": 0.17, "shortest_distance_across_A": 3.59, "interface_dipole_eV": 0.21, "alignment": "staggered (type II), with the lower conduction edge in MgO and the higher valence edge in RbLuSe₂"}, "standard_errors": {}, "definitions": {"valence_offset_eV": "The film's valence edge less the substrate's.", "conduction_offset_eV": "The film's conduction edge less the substrate's.", "work_of_separation_J_per_m2": "The energy to part the interface into two relaxed slabs, with the film still strained.", "shortest_distance_across_A": "The shortest distance between an atom of the substrate and one of the film.", "interface_dipole_eV": "How far joining raises the film's levels against the substrate's, from where a common vacuum level puts them."}, "search": ["the learned potential PET-MAD, with D3's dispersion, relaxed 32 placings, and has a work of separation of 0.16 J/m² for this one", "RbLuSe₂(0001) is made neutral by a partly filled outer plane, and ends, before relaxing and in 2 cells of its face, in Rb, Se₂ at 2.4 Å", "MgO ends, before relaxing and in one cell of its face, in MgO, MgO at 2.1 Å"], "other_endings": [], "bonding": "shortest distance across 3.59 Å (O–Rb, the film's atom first); contacts within 1.17 times their covalent radii and 0.7 Å of both atoms' shortest: Mg–Rb 6.8 per nm² at 3.66–4.21 Å", "structure": {"cell_A": [[-8.222, 0.0, 0.0], [-2.055, -10.681, 0.0], [0.0, 0.0, 57.6]], "symbols": "Rb Se Se Lu Lu Se Se Rb Rb Se Se Lu Lu Se Se Rb Rb Se Se Lu Lu Se Se Rb Rb Se Se Lu Lu Se Se Rb Rb Se Se Lu Lu Se Se Rb Rb Se Se Lu Lu Se Se Rb Rb Se Se Lu Lu Se Se Rb Rb Se Se Lu Lu Se Se Rb Rb Se Se Lu Lu Se Se Rb Mg O Mg O Mg O Mg O Mg O Mg O Mg O Mg O Mg O Mg O Mg O Mg O Mg O Mg O Mg O Mg O Mg O Mg O Mg O Mg O Mg O Mg O Mg O Mg O Mg O Mg O Mg O Mg O Mg O Mg O Mg O Mg O Mg O Mg O Mg O Mg O Mg O Mg O Mg O Mg O Mg O Mg O Mg O Mg O Mg O Mg O Mg O Mg O Mg O Mg O Mg O Mg O Mg O Mg O Mg O Mg O Mg O Mg O Mg O Mg O Mg O Mg O Mg O Mg O Mg O Mg O Mg O Mg O Mg O Mg O Mg O Mg O Mg O Mg O Mg O Mg O Mg O Mg O Mg O Mg O Mg O Mg O Mg O Mg O Mg O Mg O Mg O Mg O Mg O Mg O", "substrate_atoms": 72, "positions_from_the_learned_potential_A": [[-8.25, -7.14, 7.11], [-2.07, -8.31, 9.25], [-8.21, -4.74, 9.24], [-6.15, -5.93, 10.78], [-2.08, -5.94, 10.79], [-8.22, -7.12, 12.33], [-4.12, -7.12, 12.33], [-8.22, -4.75, 14.69], [-2.06, -8.31, 14.69], [-2.06, -5.93, 17.11], [-6.17, -5.93, 17.11], [-4.11, -7.12, 18.63], [-8.22, -7.12, 18.63], [-8.22, -4.75, 20.16], [-2.06, -8.31, 20.16], [-6.17, -5.93, 22.58], [-2.06, -5.93, 22.58], [-8.23, -7.13, 24.92], [-4.11, -7.12, 24.91], [-2.08, -8.32, 26.49], [-8.21, -4.74, 26.48], [-6.15, -5.92, 27.99], [-2.08, -5.94, 27.98], [-8.22, -7.07, 30.11], [-4.14, -0.01, 7.11], [-6.19, -1.19, 9.25], [-6.15, -8.3, 9.24], [-4.1, -9.49, 10.78], [-8.24, -9.5, 10.79], [-6.16, -10.68, 12.33], [-0.01, -0.0, 12.33], [-6.17, -8.31, 14.69], [-6.17, -1.19, 14.69], [-8.22, -9.49, 17.11], [-4.11, -9.49, 17.11], [-8.22, -0.0, 18.63], [-4.11, -0.0, 18.63], [-6.17, -8.31, 20.16], [-6.17, -1.19, 20.16], [-4.11, -9.49, 22.58], [-8.22, -9.49, 22.58], [-4.12, -0.0, 24.93], [-10.28, -10.68, 24.92], [-6.19, -1.2, 26.49], [-6.15, -8.3, 26.48], [-4.11, -9.49, 28.01], [-8.24, -9.5, 28.0], [-4.16, -0.04, 30.13], [-2.08, -3.57, 7.11], [-4.13, -4.75, 9.25], [-2.04, -1.18, 9.24], [-8.21, -2.37, 10.78], [-4.13, -2.38, 10.79], [-2.05, -3.56, 12.33], [-6.17, -3.56, 12.33], [-2.06, -1.19, 14.69], [-4.11, -4.75, 14.69], [-4.11, -2.37, 17.11], [-8.22, -2.37, 17.11], [-6.17, -3.56, 18.63], [-2.06, -3.56, 18.63], [-2.06, -1.19, 20.16], [-4.11, -4.75, 20.16], [-8.22, -2.37, 22.58], [-4.11, -2.37, 22.58], [-2.06, -3.56, 24.92], [-6.17, -3.55, 24.91], [-4.14, -4.76, 26.48], [-2.04, -1.18, 26.49], [-8.21, -2.37, 28.0], [-4.13, -2.39, 27.99], [-2.05, -3.59, 30.13], [-3.3, -1.25, 50.47], [-1.25, -1.25, 50.49], [-1.25, -1.25, 48.38], [-3.31, -1.25, 48.36], [-7.42, -1.25, 46.29], [-1.25, -1.25, 46.27], [-1.25, -1.25, 44.19], [-1.25, -3.39, 44.19], [-3.3, -1.25, 42.09], [-1.25, -1.25, 42.09], [-1.25, -1.25, 40.0], [-3.3, -9.8, 40.0], [-3.3, -1.25, 37.91], [-1.25, -1.25, 37.9], [-1.24, -1.25, 35.82], [-3.31, -1.25, 35.81], [-3.3, -1.25, 33.75], [-1.25, -1.26, 33.69], [-5.36, -7.66, 50.47], [-3.3, -7.66, 50.49], [-3.31, -7.66, 48.38], [-5.36, -7.66, 48.36], [-9.47, -7.66, 46.29], [-3.3, -7.66, 46.27], [-3.3, -7.66, 44.19], [-3.3, -9.8, 44.19], [-5.36, -7.66, 42.09], [-3.3, -7.66, 42.09], [-3.3, -7.66, 40.0], [-3.3, -5.52, 40.0], [-5.36, -7.66, 37.91], [-3.31, -7.66, 37.9], [-3.31, -7.66, 35.82], [-5.36, -7.66, 35.81], [-5.35, -7.66, 33.72], [-3.3, -7.67, 33.7], [-3.3, -9.8, 50.47], [-9.47, -9.8, 50.49], [-9.47, -9.8, 48.38], [-3.31, -9.8, 48.36], [-7.42, -9.8, 46.29], [-9.47, -9.8, 46.27], [-9.47, -9.8, 44.19], [-7.41, -1.25, 44.19], [-3.3, -9.8, 42.09], [-9.47, -9.8, 42.09], [-9.47, -9.8, 40.0], [-9.47, -7.66, 40.0], [-3.3, -9.8, 37.91], [-9.47, -9.8, 37.9], [-9.47, -9.8, 35.82], [-3.31, -9.8, 35.81], [-3.3, -9.8, 33.72], [-9.47, -9.8, 33.7], [-7.42, -1.25, 50.47], [-5.36, -1.25, 50.49], [-5.36, -1.25, 48.38], [-7.42, -1.25, 48.36], [-3.3, -1.25, 46.29], [-5.36, -1.25, 46.27], [-5.36, -1.25, 44.19], [-5.36, -3.39, 44.19], [-7.41, -1.25, 42.09], [-5.36, -1.25, 42.09], [-5.36, -1.25, 40.0], [-7.41, -9.8, 40.0], [-7.41, -1.25, 37.91], [-5.36, -1.25, 37.9], [-5.36, -1.26, 35.82], [-7.41, -1.26, 35.81], [-7.41, -1.25, 33.71], [-5.35, -1.25, 33.67], [-3.3, -5.53, 50.47], [-1.25, -5.53, 50.49], [-1.25, -5.52, 48.38], [-3.31, -5.53, 48.36], [-7.42, -5.52, 46.29], [-1.25, -5.53, 46.27], [-1.25, -5.52, 44.19], [-9.47, -7.66, 44.19], [-3.3, -5.52, 42.09], [-1.25, -5.52, 42.09], [-1.25, -5.52, 40.0], [-1.25, -3.39, 40.0], [-3.3, -5.52, 37.91], [-1.25, -5.52, 37.9], [-1.25, -5.53, 35.82], [-3.3, -5.52, 35.81], [-3.31, -5.53, 33.72], [-1.25, -5.53, 33.65], [-9.47, -7.66, 50.47], [-7.42, -7.66, 50.49], [-7.42, -7.66, 48.38], [-9.47, -7.66, 48.36], [-5.36, -7.66, 46.29], [-7.42, -7.66, 46.27], [-7.41, -7.66, 44.19], [-7.41, -9.8, 44.19], [-9.47, -7.66, 42.09], [-7.41, -7.66, 42.09], [-7.41, -7.66, 40.0], [-7.41, -5.52, 40.0], [-9.47, -7.66, 37.91], [-7.42, -7.66, 37.9], [-7.41, -7.66, 35.82], [-9.47, -7.66, 35.81], [-9.48, -7.67, 33.73], [-7.42, -7.66, 33.66], [-7.42, -9.8, 50.47], [-5.36, -9.8, 50.49], [-5.36, -9.8, 48.38], [-7.42, -9.8, 48.36], [-3.3, -9.8, 46.29], [-5.36, -9.8, 46.27], [-5.36, -9.8, 44.19], [-3.3, -1.25, 44.19], [-7.41, -9.8, 42.09], [-5.36, -9.8, 42.09], [-5.36, -9.8, 40.0], [-5.36, -7.66, 40.0], [-7.42, -9.8, 37.91], [-5.36, -9.8, 37.9], [-5.36, -9.8, 35.82], [-7.41, -9.8, 35.81], [-7.42, -9.8, 33.74], [-5.37, -9.8, 33.67], [-1.25, -3.39, 50.47], [-7.42, -3.39, 50.49], [-7.42, -3.39, 48.38], [-1.25, -3.39, 48.36], [-5.36, -3.39, 46.29], [-7.42, -3.39, 46.27], [-7.41, -3.39, 44.19], [-7.41, -5.52, 44.19], [-1.25, -3.39, 42.09], [-7.41, -3.39, 42.09], [-7.41, -3.39, 40.0], [-7.41, -1.25, 40.0], [-1.25, -3.39, 37.91], [-7.41, -3.39, 37.9], [-7.41, -3.39, 35.82], [-1.25, -3.39, 35.81], [-1.24, -3.39, 33.74], [-7.42, -3.39, 33.69], [-7.42, -5.53, 50.47], [-5.36, -5.53, 50.49], [-5.36, -5.52, 48.38], [-7.42, -5.53, 48.36], [-3.3, -5.52, 46.29], [-5.36, -5.53, 46.27], [-5.36, -5.52, 44.19], [-5.36, -7.66, 44.19], [-7.41, -5.52, 42.09], [-5.36, -5.52, 42.09], [-5.36, -5.52, 40.0], [-5.36, -3.39, 40.0], [-7.41, -5.53, 37.91], [-5.36, -5.52, 37.9], [-5.36, -5.52, 35.82], [-7.42, -5.53, 35.81], [-7.41, -5.52, 33.73], [-5.36, -5.53, 33.7], [-5.36, -3.39, 50.47], [-3.3, -3.39, 50.49], [-3.31, -3.39, 48.38], [-5.36, -3.39, 48.36], [-1.25, -3.39, 46.29], [-3.3, -3.39, 46.27], [-3.3, -3.39, 44.19], [-3.3, -5.52, 44.19], [-5.36, -3.39, 42.09], [-3.3, -3.39, 42.09], [-3.3, -3.39, 40.0], [-3.3, -1.25, 40.0], [-5.36, -3.39, 37.91], [-3.3, -3.39, 37.9], [-3.3, -3.39, 35.82], [-5.36, -3.39, 35.81], [-5.36, -3.39, 33.71], [-3.3, -3.39, 33.66]], "relaxed_positions_A": [[-8.25, -7.14, 7.11], [-2.07, -8.31, 9.25], [-8.21, -4.74, 9.24], [-6.15, -5.93, 10.78], [-2.08, -5.94, 10.79], [-8.22, -7.12, 12.33], [-4.12, -7.12, 12.33], [-8.22, -4.75, 14.69], [-2.06, -8.31, 14.69], [-2.06, -5.93, 17.11], [-6.17, -5.93, 17.11], [-4.11, -7.12, 18.63], [-8.22, -7.12, 18.63], [-8.22, -4.75, 20.16], [-2.06, -8.31, 20.16], [-6.17, -5.93, 22.58], [-2.06, -5.93, 22.58], [-8.23, -7.13, 25.02], [-4.11, -7.12, 25.01], [-2.08, -8.32, 26.54], [-8.2, -4.74, 26.54], [-6.15, -5.92, 28.07], [-2.07, -5.95, 28.05], [-8.21, -7.12, 30.16], [-4.14, -0.01, 7.11], [-6.19, -1.19, 9.25], [-6.15, -8.3, 9.24], [-4.1, -9.49, 10.78], [-8.24, -9.5, 10.79], [-6.16, -10.68, 12.33], [-0.01, -0.0, 12.33], [-6.17, -8.31, 14.69], [-6.17, -1.19, 14.69], [-8.22, -9.49, 17.11], [-4.11, -9.49, 17.11], [-8.22, 0.0, 18.63], [-4.11, 0.0, 18.63], [-6.17, -8.31, 20.16], [-6.17, -1.19, 20.16], [-4.11, -9.49, 22.58], [-8.22, -9.49, 22.58], [-4.12, -0.01, 25.02], [-10.27, -10.68, 25.01], [-6.19, -1.2, 26.54], [-6.15, -8.3, 26.54], [-4.09, -9.49, 28.07], [-8.24, -9.51, 28.06], [-4.12, -0.01, 30.16], [-2.08, -3.57, 7.11], [-4.13, -4.75, 9.25], [-2.04, -1.18, 9.24], [-8.21, -2.37, 10.78], [-4.13, -2.38, 10.79], [-2.05, -3.56, 12.33], [-6.17, -3.56, 12.33], [-2.06, -1.19, 14.69], [-4.11, -4.75, 14.69], [-4.11, -2.37, 17.11], [-8.22, -2.37, 17.11], [-6.17, -3.56, 18.63], [-2.06, -3.56, 18.63], [-2.06, -1.19, 20.16], [-4.11, -4.75, 20.16], [-8.22, -2.37, 22.58], [-4.11, -2.37, 22.58], [-2.06, -3.56, 25.02], [-6.16, -3.56, 25.01], [-4.13, -4.76, 26.53], [-2.04, -1.18, 26.54], [-8.21, -2.37, 28.07], [-4.13, -2.39, 28.05], [-2.07, -3.57, 30.16], [-3.31, -1.25, 50.44], [-1.25, -1.25, 50.46], [-1.25, -1.25, 48.36], [-3.31, -1.25, 48.34], [-7.42, -1.25, 46.26], [-1.25, -1.25, 46.25], [-1.25, -1.25, 44.17], [-1.25, -3.39, 44.17], [-3.3, -1.25, 42.07], [-1.25, -1.25, 42.07], [-1.25, -1.25, 39.97], [-3.3, -9.79, 39.97], [-3.3, -1.25, 37.87], [-1.25, -1.25, 37.87], [-1.25, -1.24, 35.77], [-3.3, -1.25, 35.78], [-3.3, -1.25, 33.71], [-1.25, -1.25, 33.65], [-5.36, -7.66, 50.44], [-3.31, -7.66, 50.46], [-3.31, -7.66, 48.36], [-5.36, -7.66, 48.34], [-9.47, -7.66, 46.26], [-3.31, -7.66, 46.25], [-3.3, -7.66, 44.17], [-3.3, -9.79, 44.17], [-5.36, -7.66, 42.07], [-3.3, -7.66, 42.07], [-3.3, -7.66, 39.97], [-3.3, -5.52, 39.97], [-5.36, -7.66, 37.87], [-3.31, -7.66, 37.87], [-3.31, -7.66, 35.77], [-5.36, -7.66, 35.77], [-5.36, -7.65, 33.67], [-3.3, -7.66, 33.66], [-3.31, -9.8, 50.44], [-9.47, -9.8, 50.46], [-9.47, -9.79, 48.36], [-3.31, -9.8, 48.34], [-7.42, -9.79, 46.26], [-9.47, -9.8, 46.25], [-9.47, -9.79, 44.17], [-7.42, -1.25, 44.17], [-3.3, -9.79, 42.07], [-9.47, -9.79, 42.07], [-9.47, -9.79, 39.97], [-9.47, -7.66, 39.97], [-3.31, -9.79, 37.87], [-9.47, -9.79, 37.87], [-9.47, -9.8, 35.77], [-3.31, -9.79, 35.77], [-3.3, -9.79, 33.66], [-9.47, -9.79, 33.66], [-7.42, -1.25, 50.44], [-5.36, -1.25, 50.46], [-5.36, -1.25, 48.36], [-7.42, -1.25, 48.34], [-3.31, -1.25, 46.26], [-5.36, -1.25, 46.25], [-5.36, -1.25, 44.17], [-5.36, -3.39, 44.17], [-7.42, -1.25, 42.07], [-5.36, -1.25, 42.07], [-5.36, -1.25, 39.97], [-7.42, -9.79, 39.97], [-7.41, -1.25, 37.87], [-5.36, -1.25, 37.87], [-5.36, -1.25, 35.77], [-7.41, -1.25, 35.77], [-7.42, -1.25, 33.66], [-5.35, -1.24, 33.64], [-3.31, -5.52, 50.44], [-1.25, -5.52, 50.46], [-1.25, -5.52, 48.36], [-3.31, -5.52, 48.34], [-7.42, -5.52, 46.26], [-1.25, -5.52, 46.25], [-1.25, -5.52, 44.17], [-9.47, -7.66, 44.17], [-3.3, -5.52, 42.07], [-1.25, -5.52, 42.07], [-1.25, -5.52, 39.97], [-1.25, -3.39, 39.97], [-3.3, -5.52, 37.87], [-1.25, -5.52, 37.87], [-1.25, -5.52, 35.77], [-3.3, -5.52, 35.77], [-3.31, -5.53, 33.68], [-1.25, -5.52, 33.63], [-9.47, -7.66, 50.44], [-7.42, -7.66, 50.46], [-7.42, -7.66, 48.36], [-9.47, -7.66, 48.34], [-5.36, -7.66, 46.26], [-7.42, -7.66, 46.25], [-7.42, -7.66, 44.17], [-7.42, -9.79, 44.17], [-9.47, -7.66, 42.07], [-7.42, -7.66, 42.07], [-7.42, -7.66, 39.97], [-7.42, -5.52, 39.97], [-9.47, -7.66, 37.87], [-7.42, -7.66, 37.87], [-7.41, -7.65, 35.77], [-9.47, -7.65, 35.78], [-9.48, -7.66, 33.7], [-7.42, -7.65, 33.62], [-7.42, -9.8, 50.44], [-5.36, -9.8, 50.46], [-5.36, -9.79, 48.36], [-7.42, -9.8, 48.34], [-3.31, -9.79, 46.26], [-5.36, -9.8, 46.25], [-5.36, -9.79, 44.17], [-3.3, -1.25, 44.17], [-7.42, -9.79, 42.07], [-5.36, -9.79, 42.07], [-5.36, -9.79, 39.97], [-5.36, -7.66, 39.97], [-7.42, -9.79, 37.87], [-5.36, -9.79, 37.87], [-5.36, -9.79, 35.77], [-7.41, -9.79, 35.77], [-7.42, -9.79, 33.7], [-5.37, -9.8, 33.62], [-1.25, -3.39, 50.44], [-7.42, -3.39, 50.46], [-7.42, -3.39, 48.36], [-1.25, -3.39, 48.34], [-5.36, -3.39, 46.26], [-7.42, -3.39, 46.25], [-7.42, -3.39, 44.17], [-7.42, -5.52, 44.17], [-1.25, -3.39, 42.07], [-7.42, -3.39, 42.07], [-7.42, -3.39, 39.97], [-7.42, -1.25, 39.97], [-1.25, -3.38, 37.87], [-7.41, -3.38, 37.87], [-7.41, -3.38, 35.77], [-1.25, -3.38, 35.78], [-1.24, -3.38, 33.72], [-7.42, -3.38, 33.66], [-7.42, -5.52, 50.44], [-5.36, -5.52, 50.46], [-5.36, -5.52, 48.36], [-7.42, -5.52, 48.34], [-3.31, -5.52, 46.26], [-5.36, -5.52, 46.25], [-5.36, -5.52, 44.17], [-5.36, -7.66, 44.17], [-7.42, -5.52, 42.07], [-5.36, -5.52, 42.07], [-5.36, -5.52, 39.97], [-5.36, -3.39, 39.97], [-7.42, -5.52, 37.87], [-5.36, -5.52, 37.87], [-5.36, -5.52, 35.77], [-7.42, -5.52, 35.77], [-7.41, -5.51, 33.69], [-5.36, -5.52, 33.66], [-5.36, -3.39, 50.44], [-3.31, -3.39, 50.46], [-3.31, -3.39, 48.36], [-5.36, -3.39, 48.34], [-1.25, -3.39, 46.26], [-3.31, -3.39, 46.25], [-3.3, -3.39, 44.17], [-3.3, -5.52, 44.17], [-5.36, -3.39, 42.07], [-3.3, -3.39, 42.07], [-3.3, -3.39, 39.97], [-3.3, -1.25, 39.97], [-5.36, -3.38, 37.87], [-3.3, -3.38, 37.87], [-3.31, -3.39, 35.77], [-5.36, -3.38, 35.77], [-5.36, -3.39, 33.66], [-3.3, -3.38, 33.63]], "largest_force_eV_per_A": 0.031}, "notes_on_the_results": {"warnings": ["Alone, the slab of RbLuSe₂ has states deep in its gap, as a face that isn't fully reconstructed does. Its bare levels, the dipole and the work may therefore be far from a real surface's, and so may the line-up where the crystals hardly bond."]}, "run_times": ["structure search with the learned potential PET-MAD and D3 (252 atoms): 238 s on 16 vCPUs (Intel Xeon).", "r²SCAN+rVV10 potentials and edges of a bulk crystal in our DFT code (4 atoms): 6 s on 16 vCPUs (AMD EPYC).", "HSE06 band edges of a bulk crystal in our DFT code (4 atoms): 39 s on 16 vCPUs (AMD EPYC).", "r²SCAN+rVV10 potentials and edges of a bulk crystal in our DFT code (2 atoms): 6 s on 16 vCPUs (Intel Xeon).", "HSE06 band edges of a bulk crystal in our DFT code (2 atoms): 4 s on 16 vCPUs (AMD EPYC).", "r²SCAN+rVV10 relaxation of a slab in our DFT code, 2 runs (72 to 252 atoms): 371 to 3,716 s each on 16 vCPUs (AMD EPYC).", "r²SCAN+rVV10 single point of a slab in our DFT code (252 atoms): 775 s on 60 vCPUs (Intel Xeon).", "r²SCAN+rVV10 single point of a slab in our DFT code (72 atoms): 197 s on 16 vCPUs (AMD EPYC).", "r²SCAN+rVV10 relaxation of a slab in our DFT code (180 atoms): 213 s on 16 vCPUs (AMD EPYC).", "r²SCAN+rVV10 single point of a slab in our DFT code (180 atoms): 63 s on 16 vCPUs (AMD EPYC)."]}